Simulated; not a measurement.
{"series": "Crystals of Pt and Zn", "what_changes": "the composition, and with it the structure", "about": "These values are gathered from the members' own records, and the series may have further members that aren't given here. A pair of members is compared in the methods that have both. The methods disagree on it if two put it in opposite orders, each by more than any stated margin, and it's otherwise too close to tell if one is within that margin. Signs are counted likewise. A percentage is null where the mean size is within the margin. Agreement between methods doesn't show that they're right.", "quantities": [{"quantity": "the static energy of formation from the elements, in eV an atom", "methods_and_checks": ["Plane-wave PAW DFT, with no Hubbard U or spin–orbit coupling. rev-vdW-DF2 made the structures, and the other functionals are single points on those. Each energy had a search for lower electronic states, and is extrapolated to no smearing. optB88-vdW is close kin to rev-vdW-DF2, so their agreement shows little, and RPBE has no dispersion, which leaves layered and molecular crystals strained or unbound. This sort of solid hasn't been checked against measurements here."], "members": [{"member": "Pt3Zn in Pm-3m (221)", "rev-vdW-DF2": -0.316, "r²SCAN+rVV10": -0.36, "optB88-vdW": -0.319, "RPBE": -0.318}, {"member": "PtZn in P4/mmm (123)", "rev-vdW-DF2": -0.56, "r²SCAN+rVV10": -0.63, "optB88-vdW": -0.564, "RPBE": -0.553}, {"member": "Pt7Zn12 in Pbam (55)", "rev-vdW-DF2": -0.475, "r²SCAN+rVV10": -0.532, "optB88-vdW": -0.485, "RPBE": -0.479}], "agreement": {"margin": 0.01, "all methods": {"on_each_member's_sign": {"agree": 3, "disagree": 0}, "on_each_pair's_order": {"agree": 3, "disagree": 0}}, "r²SCAN+rVV10 against rev-vdW-DF2": {"on_each_member's_sign": {"agree": 3, "disagree": 0}, "on_each_pair's_order": {"agree": 3, "disagree": 0}, "mean_difference": -0.057, "mean_absolute_difference_as_percent_of_the_mean_size": 12.7, "mean_absolute_difference_in_changes_between_members_as_percent_of_their_mean_size": 10.7}, "optB88-vdW against rev-vdW-DF2": {"on_each_member's_sign": {"agree": 3, "disagree": 0}, "on_each_pair's_order": {"agree": 3, "disagree": 0}, "mean_difference": -0.00567, "mean_absolute_difference_as_percent_of_the_mean_size": 1.3, "mean_absolute_difference_in_changes_between_members_as_percent_of_their_mean_size": 2.9}, "RPBE against rev-vdW-DF2": {"on_each_member's_sign": {"agree": 3, "disagree": 0}, "on_each_pair's_order": {"agree": 3, "disagree": 0}, "mean_difference": 0.000333, "mean_absolute_difference_as_percent_of_the_mean_size": 1.0, "mean_absolute_difference_in_changes_between_members_as_percent_of_their_mean_size": 4.5}}}]}